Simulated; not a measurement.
{"material": "amorphous Si₆₂Al₃₈ oxynitride with 29% N", "family": "silicate, aluminate and oxynitride glasses", "design": {"Al": 38, "Mg": 0, "Sr": 0, "La": 0, "Y": 0, "Sc": 0, "Ta": 0, "Ti": 0, "nitrogen": 29}, "nominal_atomic_percent": {"Si": 24.02, "Al": 14.72, "O": 43.49, "N": 17.76}, "method": "One small cell of this glass, which a learned potential quenched from the melt. r²SCAN in the DFT code relaxed the atoms without spin, in a cell whose volume the potential had set, and HSE06 was run on the result. A gap lies between a cell's highest filled and lowest empty levels at Γ, so tail and defect states count. The formation energy is from the elements' crystals and O₂ and N₂ molecules, with no correction. The quench is many orders of magnitude faster than any real melt's, and the glass has no hydrogen or pores, so a deposited film may be denser or lighter. This composition may crystallise, unmix or lose nitrogen when it is really melted.", "check_against_measurements": "None of these values has been checked against measurements.", "atoms_in_the_cell": {"Al": 12, "N": 14, "O": 35, "Si": 19}, "shows_crystalline_order": false, "formation_energy_ev_per_atom": -2.361, "r2scan_gap_ev": 3.749, "hse06_gap_ev": 4.704, "relaxation": {"converged": true, "steps": 5, "energy_change_ev": -0.09, "largest_force_left_ev_per_angstrom": 0.048}, "structure_from_the_learned_potential": {"cubic_cell_side_angstrom": 9.966, "positions_angstrom": {"Al": [[4.713, 8.508, 1.467], [5.22, 2.902, 7.647], [7.553, 1.972, 5.675], [8.288, 4.456, 0.429], [3.009, 2.912, 5.624], [5.071, 0.208, 6.026], [2.571, 7.68, 7.637], [8.243, 4.913, 3.38], [0.239, 9.805, 2.61], [6.413, 6.351, 2.093], [5.413, 7.993, 4.474], [9.109, 7.233, 1.094]], "N": [[5.423, 9.894, 0.31], [7.064, 1.271, 1.628], [0.669, 1.83, 8.473], [0.75, 0.01, 0.74], [4.049, 3.768, 4.287], [8.572, 3.763, 2.031], [1.873, 8.835, 6.275], [0.842, 7.03, 7.682], [2.953, 8.435, 9.322], [5.526, 4.315, 6.507], [1.545, 0.349, 3.86], [0.399, 4.41, 7.527], [5.318, 6.431, 5.263], [1.179, 2.974, 5.179]], "O": [[8.203, 6.414, 2.375], [8.73, 2.977, 6.552], [3.278, 1.016, 9.015], [2.43, 3.203, 9.919], [4.099, 9.095, 4.781], [2.104, 2.743, 2.704], [3.086, 8.804, 1.895], [5.736, 7.873, 2.788], [9.034, 8.081, 5.817], [3.627, 6.38, 7.298], [3.448, 4.78, 1.769], [5.609, 2.459, 9.309], [9.623, 1.601, 2.937], [8.357, 3.344, 9.115], [7.377, 2.558, 4.054], [6.585, 9.159, 5.149], [5.165, 6.99, 0.695], [6.091, 6.446, 8.145], [9.784, 9.329, 8.04], [3.281, 2.957, 7.439], [4.378, 4.841, 9.326], [7.833, 8.412, 0.718], [0.808, 7.608, 1.425], [3.445, 1.167, 5.632], [8.618, 0.641, 5.561], [4.591, 2.397, 1.862], [1.829, 5.63, 9.664], [6.011, 1.655, 6.523], [6.378, 5.042, 3.441], [9.202, 4.949, 4.828], [6.705, 5.239, 0.557], [8.78, 9.063, 3.365], [8.303, 0.661, 9.415], [9.267, 5.884, 9.774], [4.764, 9.336, 7.534]], "Si": [[0.006, 4.01, 5.862], [0.563, 5.743, 8.615], [1.113, 2.001, 3.752], [5.587, 1.725, 0.776], [5.566, 5.904, 9.556], [4.135, 9.626, 8.981], [2.338, 2.246, 8.647], [8.095, 2.281, 2.601], [7.318, 9.918, 0.518], [9.495, 3.04, 8.074], [5.112, 5.969, 6.875], [5.352, 4.77, 4.794], [2.992, 4.673, 0.211], [3.586, 3.413, 2.685], [9.93, 0.413, 9.237], [0.313, 8.366, 6.844], [8.271, 9.198, 4.903], [2.576, 9.77, 5.073], [1.921, 8.666, 0.757]]}}, "structure_relaxed_by_dft": {"cubic_cell_side_angstrom": 9.966, "positions_angstrom": {"Al": [[4.697, 8.517, 1.474], [5.213, 2.916, 7.637], [7.568, 1.945, 5.68], [8.289, 4.465, 0.436], [3.001, 2.927, 5.616], [5.07, 0.218, 6.02], [2.577, 7.655, 7.637], [8.246, 4.934, 3.391], [0.234, 9.81, 2.61], [6.424, 6.381, 2.089], [5.407, 8.003, 4.482], [9.142, 7.239, 1.106]], "N": [[5.415, 9.898, 0.298], [7.064, 1.279, 1.615], [0.656, 1.845, 8.499], [0.727, 9.93, 0.732], [4.043, 3.778, 4.279], [8.557, 3.778, 2.043], [1.897, 8.824, 6.286], [0.838, 7.05, 7.715], [2.967, 8.414, 9.329], [5.524, 4.323, 6.496], [1.519, 0.338, 3.888], [0.386, 4.416, 7.543], [5.312, 6.441, 5.262], [1.172, 2.989, 5.166]], "O": [[8.21, 6.429, 2.382], [8.738, 2.96, 6.566], [3.268, 0.993, 8.961], [2.467, 3.173, 9.925], [4.108, 9.117, 4.786], [2.112, 2.702, 2.713], [3.079, 8.85, 1.905], [5.723, 7.892, 2.793], [9.074, 8.074, 5.786], [3.619, 6.35, 7.292], [3.41, 4.771, 1.774], [5.596, 2.451, 9.303], [9.616, 1.609, 2.931], [8.333, 3.352, 9.116], [7.388, 2.553, 4.067], [6.604, 9.15, 5.14], [5.159, 6.996, 0.709], [6.087, 6.449, 8.136], [9.808, 9.367, 7.998], [3.261, 2.979, 7.427], [4.385, 4.855, 9.334], [7.851, 8.416, 0.724], [0.856, 7.562, 1.427], [3.434, 1.174, 5.638], [8.643, 0.632, 5.558], [4.589, 2.405, 1.86], [1.843, 5.61, 9.653], [6.01, 1.657, 6.518], [6.378, 5.049, 3.435], [9.172, 4.944, 4.857], [6.706, 5.26, 0.558], [8.781, 9.067, 3.359], [8.305, 0.663, 9.415], [9.277, 5.873, 9.789], [4.794, 9.325, 7.524]], "Si": [[9.964, 4.005, 5.873], [0.569, 5.748, 8.625], [1.096, 1.986, 3.759], [5.57, 1.717, 0.781], [5.572, 5.919, 9.553], [4.13, 9.604, 8.954], [2.33, 2.238, 8.633], [8.087, 2.295, 2.609], [7.311, 9.913, 0.504], [9.481, 3.041, 8.088], [5.109, 5.972, 6.869], [5.344, 4.785, 4.784], [3.001, 4.656, 0.206], [3.566, 3.408, 2.684], [9.925, 0.405, 9.232], [0.33, 8.365, 6.831], [8.29, 9.194, 4.905], [2.57, 9.767, 5.089], [1.927, 8.648, 0.758]]}}, "run_times": ["a learned potential's quench at 7 K/ps in LAMMPS, 4 melts to a run, 4 runs (400 atoms): 3,858 to 5,163 s each on 4 vCPUs (AMD EPYC).", "a learned potential's quench of 6 small cells in LAMMPS (80 atoms): 216 s on 4 vCPUs (AMD EPYC).", "r²SCAN relaxation, 6 runs (80 atoms): 24 to 56 s each on 16 vCPUs (Intel Xeon).", "r²SCAN single point, 6 runs (80 atoms): 7 to 13 s each on 16 vCPUs (Intel Xeon).", "HSE06 single point, 6 runs (80 atoms): 21 to 51 s each on 16 vCPUs (Intel Xeon)."]}